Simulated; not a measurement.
{"formula": "Ba2TiSe2S2", "space_group": "I4/mmm", "property": "band gap", "method": {"name": "HSE06, without phonons or spin–orbit coupling, but for the values that name the coupling", "program": "dft"}, "notes": ["The change that spin–orbit coupling makes to the gap is from HSE06 made self-consistent with it.", "In our tests on 16 gaps under 4 eV, HSE06 with the coupling was 0.2 eV narrower than measured on average, and it can be 1 eV narrower in an ionic crystal."], "structure": {"cell": {"a": 4.782, "c": 16.252}, "sites": [["Ba", "4e", 0, 0, 0.3616], ["Ti", "2a", 0, 0, 0], ["Se", "4e", 0, 0, 0.1615], ["S", "4c", 0, 0.5, 0]], "relaxed_in": "r²SCAN+rVV10", "starting_structure": "a guess, made by putting other elements into another crystal's structure, and relaxing or resizing it with learned potentials"}, "values": {"band_gap_eV": 0.47, "gap_type": "direct", "valence_top_at": "Γ", "conduction_bottom_at": "Γ", "least_direct_gap_eV": 0.47, "band_gap_with_spin_orbit_eV": 0.38, "least_direct_gap_with_spin_orbit_eV": 0.38}, "ground_state": {"method": "r²SCAN+rVV10", "program": "dft", "energy_above_hull_meV_per_atom": 0, "band_gap_eV": 0.05, "magnetic_order": "none"}, "notes_on_the_results": {"on_the_method": {"known_error": "In our tests on 27 semiconductors to which it gave under 1 eV, HSE06 missed the measured gap by 0.2 eV on average."}}, "run_times": {"this_property": ["HSE06 single point with band energies, 2 runs (7 atoms, 147 k-points): 26 s (bands at 5 k-points) and 26 s (bands at 3 k-points) on 16 vCPUs (AMD EPYC).", "HSE06 single point (7 atoms, 147 k-points): 40 s on 16 vCPUs (AMD EPYC).", "r²SCAN+SOC single point with band energies (7 atoms, 147 k-points, with a search for the band edges over many further k-points): 12 s on 16 vCPUs (AMD EPYC).", "HSE06+SOC single point with band energies, 2 runs (7 atoms, 147 k-points): 4.2 min (bands at 2 k-points) and 4.2 min (bands at 3 k-points) on 16 vCPUs (AMD EPYC).", "r²SCAN single point, 2 runs (7 atoms): 7 s (75 k-points) and 15 s (512 k-points) on 4 vCPUs (AMD EPYC).", "r²SCAN single point with band energies, 2 runs (7 atoms, 243 k-points): 12 s (bands at 13 k-points) and 24 s (bands at 127 k-points) on 4 vCPUs (AMD EPYC).", "Together these used 2.8 vCPU-hours."]}}